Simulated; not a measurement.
{"series": "Single impacts of Kr on bare monoclinic HfO₂(-111), along the normal, aimed at a point 0.1 Å from the highest Hf atom", "what_changes": "the impact's energy", "about": "These values are gathered from the members' own records, and the series may have further members that aren't given here. A pair of members is compared in the methods that have both. The methods disagree on it if two put it in opposite orders, each by more than any stated margin, and it's otherwise too close to tell if one is within that margin. Signs are counted likewise. A percentage is null where the mean size is within the margin. Agreement between methods doesn't show that they're right.", "quantities": [{"quantity": "the share of its energy that the projectile takes away, in %", "methods_and_checks": ["Each value is from one trajectory of a neutral atom into a slab at rest, by Born–Oppenheimer dynamics in VASP in the functional that is named. It hasn't been checked against measurements. The periodic cells are small, which can change what leaves and the damage. Such cells were tested against much larger ones with Ar, on a learned potential. Where either cell lost an atom off its top, both lost as many in about 70%. The counts of broken bonds differed by 28% of their mean. Bonds are judged by distance."], "members": [{"member": "25 eV", "note": "In r²SCAN: The Kr is reflected, and keeps 5.41 eV (21.6% of its energy). Nothing else leaves within 625 fs. No bond is left broken or new. Its own record lists a doubt.", "r²SCAN": 21.6}, {"member": "50 eV", "note": "In r²SCAN: The Kr is reflected, and keeps 9.03 eV (18.1% of its energy). Nothing else leaves within 467 fs. No bond is left broken or new.", "r²SCAN": 18.1}]}, {"quantity": "the projectile's greatest depth beneath the host's highest atom, in Å", "methods_and_checks": ["Each value is from one trajectory of a neutral atom into a slab at rest, by Born–Oppenheimer dynamics in VASP in the functional that is named. It hasn't been checked against measurements."], "members": [{"member": "25 eV", "note": "Its own record lists a doubt.", "r²SCAN": -0.68}, {"member": "50 eV", "r²SCAN": -0.47}]}, {"quantity": "the greatest kinetic energy of any of the slab's atoms, in eV", "methods_and_checks": ["Each value is from one trajectory of a neutral atom into a slab at rest, by Born–Oppenheimer dynamics in VASP in the functional that is named. It hasn't been checked against measurements."], "members": [{"member": "25 eV", "note": "Its own record lists a doubt.", "r²SCAN": 14.47}, {"member": "50 eV", "r²SCAN": 33.7}]}, {"quantity": "the potential energy at the step with the greatest force on the projectile, in eV", "methods_and_checks": ["Single points in VASP on structures from one r²SCAN trajectory for each member, counted from the slab at rest and the projectile far away. All the methods share those structures, and what an impact leaves is partly chance, so their agreement doesn't make a jump between members a trend. No such energy has been checked against a measurement."], "members": [{"member": "25 eV", "note": "Its own record lists a doubt.", "r²SCAN": 18.14, "r²SCAN+rVV10": 17.93, "PBEsol": 17.37, "RPBE": 19.02}, {"member": "50 eV", "r²SCAN": 35.7, "r²SCAN+rVV10": 35.48, "PBEsol": 34.59, "RPBE": 36.62}], "agreement": {"margin": 0.2, "all methods": {"on_each_member's_sign": {"agree": 2, "disagree": 0}, "on_each_pair's_order": {"agree": 1, "disagree": 0}}, "r²SCAN+rVV10 against r²SCAN": {"on_each_member's_sign": {"agree": 2, "disagree": 0}, "on_each_pair's_order": {"agree": 1, "disagree": 0}, "mean_difference": -0.215, "mean_absolute_difference_as_percent_of_the_mean_size": 0.8, "mean_absolute_difference_in_changes_between_members_as_percent_of_their_mean_size": 0.1}, "PBEsol against r²SCAN": {"on_each_member's_sign": {"agree": 2, "disagree": 0}, "on_each_pair's_order": {"agree": 1, "disagree": 0}, "mean_difference": -0.94, "mean_absolute_difference_as_percent_of_the_mean_size": 3.5, "mean_absolute_difference_in_changes_between_members_as_percent_of_their_mean_size": 1.9}, "RPBE against r²SCAN": {"on_each_member's_sign": {"agree": 2, "disagree": 0}, "on_each_pair's_order": {"agree": 1, "disagree": 0}, "mean_difference": 0.9, "mean_absolute_difference_as_percent_of_the_mean_size": 3.3, "mean_absolute_difference_in_changes_between_members_as_percent_of_their_mean_size": 0.2}}}]}